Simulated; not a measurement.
{"series": "Adsorption of the chlorosilanes on bare α-Al₂O₃(1-102)", "what_changes": "the number of Cl", "about": "These values are gathered from the members' own records, and the series may have further members that aren't given here. A pair of members is compared in the methods that have both. The methods disagree on it if two put it in opposite orders, each by more than any stated margin, and it's otherwise too close to tell if one is within that margin. Signs are counted likewise. A percentage is null where the mean size is within the margin. Agreement between methods doesn't show that they're right.", "quantities": [{"quantity": "adsorption energy, in eV", "methods_and_checks": ["Plane-wave PAW DFT, with one adsorbate in a periodic slab's cell. A learned potential proposed the poses, r²SCAN+rVV10 relaxed the best, and the other functionals took its lowest structure, which they relaxed again on metals and left as it was elsewhere, so another form may be lower in them. Each value is for the lowest structure found in which the adsorbate stays whole, counted from the clean slab and the free adsorbate, and is negative for binding. A member that reacted in every start, or in effect in its lowest structure, is missing. Reactions weren't searched for and no barrier was calculated, so a member with no remark on a lower product may be only metastable too. Members can also differ in their cell, as each one's coverage shows, and unlike surfaces in their slab's thickness and in how fully they're ended."], "members": [{"member": "SiH4", "note": "0.8 per nm²; Si bonded to the surface's O at 1.70 Å; its class is unchecked against measurements", "r²SCAN+rVV10": -0.9, "rev-vdW-DF2": -0.68, "RPBE-D3": -0.62, "HSE06-D3": -1.03, "ωB97M-V": -0.81}, {"member": "SiH2Cl2", "note": "0.8 per nm²; Si bonded to the surface's O at 1.68 Å; its class is unchecked against measurements", "r²SCAN+rVV10": -2.23, "rev-vdW-DF2": -1.99, "RPBE-D3": -1.92, "HSE06-D3": -2.41, "ωB97M-V": -2.3}, {"member": "SiCl4", "note": "0.8 per nm²; Si bonded to the surface's O at 1.66 Å, with 1 Al–O bond of the slab opened; its class is unchecked against measurements", "r²SCAN+rVV10": -1.97, "rev-vdW-DF2": -1.75, "RPBE-D3": -1.68, "HSE06-D3": -2.24, "ωB97M-V": -2.08}], "agreement": {"margin": 0.05, "all methods": {"on_each_member's_sign": {"agree": 3, "disagree": 0}, "on_each_pair's_order": {"agree": 3, "disagree": 0}}, "rev-vdW-DF2 against r²SCAN+rVV10": {"on_each_member's_sign": {"agree": 3, "disagree": 0}, "on_each_pair's_order": {"agree": 3, "disagree": 0}, "mean_difference": 0.227, "mean_absolute_difference_as_percent_of_the_mean_size": 13.3, "mean_absolute_difference_in_changes_between_members_as_percent_of_their_mean_size": 1.5}, "RPBE-D3 against r²SCAN+rVV10": {"on_each_member's_sign": {"agree": 3, "disagree": 0}, "on_each_pair's_order": {"agree": 3, "disagree": 0}, "mean_difference": 0.293, "mean_absolute_difference_as_percent_of_the_mean_size": 17.3, "mean_absolute_difference_in_changes_between_members_as_percent_of_their_mean_size": 2.3}, "HSE06-D3 against r²SCAN+rVV10": {"on_each_member's_sign": {"agree": 3, "disagree": 0}, "on_each_pair's_order": {"agree": 3, "disagree": 0}, "mean_difference": -0.193, "mean_absolute_difference_as_percent_of_the_mean_size": 11.4, "mean_absolute_difference_in_changes_between_members_as_percent_of_their_mean_size": 10.5}, "ωB97M-V against r²SCAN+rVV10": {"on_each_member's_sign": {"agree": 3, "disagree": 0}, "on_each_pair's_order": {"agree": 3, "disagree": 0}, "mean_difference": -0.03, "mean_absolute_difference_as_percent_of_the_mean_size": 5.3, "mean_absolute_difference_in_changes_between_members_as_percent_of_their_mean_size": 15.0}}}]}